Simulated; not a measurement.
{"material": "P4/nmm BiOI(001) on F-43m ZnSe(100)", "family": "junctions of semiconductors and insulators", "design": {"substrate": "ZnSe", "film": "BiOI", "fit": 1}, "method": "One abrupt interface between two stoichiometric slabs in vacuum, at 0 K, with the film strained to the substrate. Indices are on the axes of each space group's standard setting. Each crystal was relaxed beforehand in r²SCAN+rVV10 in VASP. The learned potential PET-MAD ranked its faces and endings, and with D3 chose the arrangement, and but for magnetic metals and some other magnets set the film's thinning and inner displacements and each slab's far face, which DFT holds as they are. r²SCAN+rVV10 in our DFT code (PAW, 480 eV, dipole correction) relaxed up to 6 Å on each side of the interface, and the same atoms of each slab alone, for up to three pairs of endings. The values are those of the pair with the highest work of separation less the cost of its two cuts, which is the potential's less what the bare slabs gain in DFT. Band edges are those of the unstrained bulk crystals in HSE06, plus any spin–orbit shift, lined up by the atoms' potentials in each slab's middle, and followed to the interface along any field there. The spin–orbit shifts of BiOI are HSE06's own, on that build. They're how far the whole zone's edges move, against the mean potential, when the coupling is turned on. The spin–orbit shifts of ZnSe are from r²SCAN in VASP.", "check_against_measurements": {"summary": "The valence offsets were compared with published measurements on 103 pairs, whatever face was measured, and the conduction offsets on 40, many of them derived from measured gaps. They were 0.91 and 0.93 eV off (root mean square). Half of the valence offsets were within 0.38 eV, but 19 missed by over 1 eV, and the worst by 3.9 eV. Sorted afterwards, those with a face that is said to be made neutral by a partly filled plane, or with a warning of a field, did no better than predicting no change, and those with a gap of over 6 eV were about 1.2 eV off. The work and the dipole are unchecked. About a fifth of the library was added after this comparison: most of its magnets, ordered alloys and semimetals, every crystal of over 24 atoms, and those with Pr, Nd or a noble gas.", "properties": {"valence offset": {"bar": "missed, with a mean error in a change of 0.92 eV, against a bar of 0.35 and 1.76 for predicting no change", "least_change_taken_as_resolved": "0.95 eV"}, "conduction offset": {"bar": "missed, with a mean error in a change of 0.70 eV, against a bar of 0.35 and 1.42 for predicting no change", "least_change_taken_as_resolved": "0.95 eV"}}}, "known_limit": "Our DFT code often warns that a k-mesh, which is shifted off Γ, lacks the crystal's symmetry. For 107 bulk crystals with that warning, the HSE06 gaps were within 0.1 eV of VASP's. Its effect on the slabs is untested.", "warnings": ["Nothing tests how far the two crystals would react in time, or whether this interface could be grown. Other faces, endings or oxygen contents can give very different values."], "caution": "Some of these results are doubtful; see the notes after them.", "substrate": {"formula": "ZnSe", "space_group": "F-43m", "lattice_lengths_A": [5.645, 5.645, 5.645], "face": "(100)", "cells_in_the_ending": 2, "outer_planes_before_relaxing": "Zn, Se₂ at 1.4 Å, Zn₂ at 2.8 Å", "on_the_relaxed_bare_face": "each element's outermost atom lies at a depth of 0.0 Å for Zn and 0.1 Å for Se", "hse06_gap_eV": 2.34, "r2scan_rvv10_gap_without_spin_orbit_coupling_eV": 1.87, "spin_orbit_coupling_included": true, "bare_ionisation_energy_eV": 5.85, "bare_electron_affinity_eV": 3.51}, "film": {"formula": "BiOI", "space_group": "P4/nmm", "lattice_lengths_A": [3.995, 3.995, 9.234], "face": "(001)", "cells_in_the_ending": 1, "outer_planes_before_relaxing": "I, Bi at 1.8 Å", "on_the_relaxed_bare_face": "each element's outermost atom lies at a depth of 0.0 Å for I, 1.9 Å for Bi and 3.1 Å for O", "note": "The lattice lengths are the unstrained crystal's, and the bare levels the strained film's.", "hse06_gap_eV": 1.89, "r2scan_rvv10_gap_without_spin_orbit_coupling_eV": 1.91, "spin_orbit_coupling_included": true, "bare_ionisation_energy_eV": 6.88, "bare_electron_affinity_eV": 4.99}, "fit": "2 cells of BiOI(001) on 2 of ZnSe(100), with [1-10] along [001], in 31.9 Å² and 52 atoms; the film is strained by −0.1% and −0.1% in the plane and +0.7% along its normal", "values": {"valence_offset_eV": -1.67, "conduction_offset_eV": -2.13, "work_of_separation_J_per_m2": 0.35, "shortest_distance_across_A": 3.24, "interface_dipole_eV": -0.65, "alignment": "staggered (type II), with the lower conduction edge in BiOI and the higher valence edge in ZnSe"}, "standard_errors": {}, "definitions": {"valence_offset_eV": "The film's valence edge less the substrate's.", "conduction_offset_eV": "The film's conduction edge less the substrate's.", "work_of_separation_J_per_m2": "The energy to part the interface into two relaxed slabs, with the film still strained.", "shortest_distance_across_A": "The shortest distance between an atom of the substrate and one of the film.", "interface_dipole_eV": "How far joining raises the film's levels against the substrate's, from where a common vacuum level puts them."}, "search": ["the learned potential PET-MAD, with D3's dispersion, relaxed 32 placings of 2 pairs of endings, and has a work of separation of 0.42 J/m² for this one", "ZnSe(100) is made neutral by a partly filled outer plane, and ends, before relaxing and in 2 cells of its face, in Zn, Se₂ at 1.4 Å, Zn₂ at 2.8 Å", "BiOI ends, before relaxing and in one cell of its face, in I, Bi at 1.8 Å"], "other_endings": null, "bonding": "shortest distance across 3.24 Å (I–Zn, the film's atom first); contacts within 1.17 times their covalent radii and 0.7 Å of both atoms' shortest: none", "structure": {"cell_A": [[3.991, 3.991, 0.0], [-3.991, 3.991, 0.0], [0.0, 0.0, 50.4]], "symbols": "Zn Se Se Zn Zn Se Se Zn Zn Se Se Zn Zn Se Se Zn Zn Se Se Zn Zn Se Se Zn Zn Se Se Zn I Bi O O Bi I I Bi O O Bi I I Bi O O Bi I I Bi O O Bi I", "substrate_atoms": 28, "positions_from_the_learned_potential_A": [[1.99, 2.0, 7.46], [-0.25, 2.0, 7.58], [0.24, 5.99, 7.58], [3.99, 3.99, 9.05], [-0.0, 3.99, 9.05], [1.99, 3.98, 10.48], [-2.0, 4.0, 10.48], [2.0, 2.0, 11.89], [2.0, 5.99, 11.89], [-0.0, 2.0, 13.3], [-0.0, 5.99, 13.3], [0.0, 0.0, 14.71], [0.0, 3.99, 14.71], [2.0, 3.99, 16.12], [-2.0, 3.99, 16.12], [2.0, 2.0, 17.53], [-2.0, 2.0, 17.53], [0.0, 2.0, 18.94], [0.0, 5.99, 18.94], [-3.99, 3.99, 20.37], [0.0, 3.99, 20.36], [1.99, 3.99, 21.75], [-1.98, 3.99, 21.75], [-1.99, 5.99, 23.2], [-1.99, 1.99, 23.2], [0.01, 1.77, 24.61], [0.01, 6.2, 24.61], [0.01, 3.99, 25.18], [0.01, 2.0, 42.94], [2.0, 4.0, 41.08], [0.01, 4.0, 39.86], [-1.99, 5.99, 39.86], [0.01, 2.0, 38.64], [2.01, 4.0, 36.79], [0.01, 2.0, 33.64], [2.01, 4.0, 31.79], [0.01, 4.0, 30.56], [-1.99, 5.99, 30.56], [0.01, 2.01, 29.36], [1.99, 4.0, 27.49], [0.01, 6.0, 42.94], [-1.99, 4.0, 41.08], [-3.98, 4.0, 39.86], [-1.99, 2.0, 39.86], [0.01, 6.0, 38.64], [-1.99, 4.0, 36.79], [0.01, 6.0, 33.64], [-1.99, 4.0, 31.79], [-3.98, 4.0, 30.56], [-1.99, 2.0, 30.56], [0.01, 5.98, 29.36], [-1.97, 4.0, 27.49]], "relaxed_positions_A": [[1.99, 2.0, 7.46], [-0.25, 2.0, 7.58], [0.24, 5.99, 7.58], [3.99, 3.99, 9.05], [-0.0, 3.99, 9.05], [1.99, 3.98, 10.48], [-2.0, 4.0, 10.48], [2.0, 2.0, 11.89], [2.0, 5.99, 11.89], [0.0, 2.0, 13.3], [0.0, 5.99, 13.3], [0.0, 0.0, 14.71], [0.0, 3.99, 14.71], [2.0, 3.99, 16.12], [-2.0, 3.99, 16.12], [2.0, 2.0, 17.53], [-2.0, 2.0, 17.53], [0.0, 2.0, 18.94], [0.0, 5.99, 18.94], [-3.99, 3.99, 20.36], [0.0, 3.99, 20.34], [1.98, 3.99, 21.76], [-1.98, 3.99, 21.76], [-1.99, 5.99, 23.18], [-1.99, 2.0, 23.18], [0.0, 1.76, 24.63], [0.0, 6.23, 24.63], [0.0, 3.99, 24.98], [0.01, 2.0, 42.96], [2.0, 3.99, 41.1], [0.01, 3.99, 39.88], [-1.99, 5.99, 39.88], [0.01, 2.0, 38.66], [2.0, 4.0, 36.81], [0.01, 2.0, 33.65], [2.0, 4.0, 31.81], [0.01, 4.0, 30.59], [-1.99, 5.99, 30.59], [0.01, 2.01, 29.37], [2.0, 3.99, 27.54], [0.01, 5.99, 42.96], [-1.99, 3.99, 41.1], [-3.98, 3.99, 39.88], [-1.99, 2.0, 39.88], [0.01, 5.99, 38.66], [-1.99, 4.0, 36.81], [0.01, 5.99, 33.65], [-1.99, 4.0, 31.81], [-3.98, 4.0, 30.59], [-1.99, 2.0, 30.59], [0.01, 5.98, 29.37], [-1.98, 4.0, 27.54]], "largest_force_eV_per_A": 0.023}, "notes_on_the_results": {"warnings": ["ZnSe's bare levels, and so the dipole, are those of its partly filled plane, and may be far from a real surface's. So may the line-up, where the crystals hardly bond.", "Alone, the slab of ZnSe has rearranged, moving an atom of Zn by 1.2 Å, much as in the joined cell. Its bare levels are that slab's, and the work is measured against it.", "The comparison with measurements had no search of the whole zone, and took every spin–orbit shift from r²SCAN, so it doesn't test how the edges of BiOI are found here."], "why_null": "Values of other_endings that aren't known to be sound are left out."}, "run_times": ["structure search with the learned potential PET-MAD and D3 (52 atoms): 107 s on 16 vCPUs (Intel Xeon).", "r²SCAN+rVV10 potentials and edges of a bulk crystal in our DFT code, 2 runs (2 to 6 atoms): 5 to 7 s each on 16 vCPUs (AMD EPYC, Intel Xeon).", "HSE06 band edges of a bulk crystal in our DFT code, 2 runs (2 to 6 atoms): 6 to 9 s each on 16 vCPUs (AMD EPYC, Intel Xeon).", "r²SCAN+rVV10 relaxation of a slab in our DFT code, 5 runs (24 to 52 atoms): 20 to 126 s each on 16 vCPUs (AMD EPYC, Intel Xeon).", "r²SCAN+rVV10 single point of a slab in our DFT code, 5 runs (24 to 52 atoms): 11 to 52 s each on 16 vCPUs (AMD EPYC).", "HSE06 band edges of ZnSe, at listed points and over the zone, in our DFT code (2 atoms): 10 s on 16 vCPUs (Intel Xeon).", "HSE06 band edges of BiOI, at listed points and over the zone, in our DFT code (6 atoms): 17 s on 16 vCPUs (Intel Xeon).", "HSE06 band edges of BiOI over the zone, without and with spin–orbit coupling, each started from r²SCAN, in our DFT code (6 atoms): 41 s on 16 vCPUs (Intel Xeon)."]}